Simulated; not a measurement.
{"formula": "AgTe2F9", "space_group": "P-1", "property": "effective masses", "method": {"name": "r²SCAN without spin–orbit coupling or phonons, as the bare bands' conductivity masses, averaged over each edge's carriers at 300 K", "program": "The DFT code and BoltzTraP2 26.3.1"}, "notes": ["A carrier's mass is the harmonic mean over directions.", "The distance to the next band is the least at one k-point, among the states within 0.1 eV of the edge.", "A density-of-states mass gives the effective density of states at 300 K, and can lie under the conductivity mass where a band isn't parabolic.", "Spin–orbit coupling on its heavy atoms can change the masses markedly.", "Values are capped at 50 mₑ. A heavier mass is only rough, and the interpolation's noise can make it far too light.", "Coordinates of k are in the reciprocal axes of the conventional cell.", "The remaining notes are on the crystal's structure and ground state.", "r²SCAN puts Cu's and Ag's filled d levels too high, so such a compound's gap is typically 1 to 2 eV too narrow, and can close.", "With spin–orbit coupling a gap in r²SCAN is usually too narrow, so it needn't be nearer the real one than the gap without."], "caution": "Some of these results are doubtful; see the notes after them.", "values": {"electron_mass_mₑ": 7.5, "electron_masses_by_direction_mₑ": {"at 25° from [101]": 3.8, "at 11° from the normal to the ac plane": 9.2, "at 15° from [10−1]": 33}, "electron_mass_within_layers_mₑ": 8.0, "electron_density_of_states_mass_mₑ": 11, "effective_density_of_conduction_states_at_300_K_per_cm3": 8.6e+20, "conduction_bottom_at": "near k = (−0.37, 0.03, 0.59)", "distance_to_the_next_conduction_band_eV": 0.01, "hole_mass_mₑ": "over 50", "hole_masses_by_direction_mₑ": {"at 12° from [110]": 43, "at 8° from [1−1−1]": "over 50", "at 13° from [101]": "over 50"}, "hole_mass_within_layers_mₑ": "over 50", "hole_density_of_states_mass_mₑ": 30, "effective_density_of_valence_states_at_300_K_per_cm3": 4.2e+21, "valence_top_at": "zone-boundary point k = (0, 0, 0.5)", "distance_to_the_next_valence_band_eV": 0.0}, "structure": {"cell": {"a": 4.638, "b": 9.09, "c": 9.272, "alpha": 110.75, "beta": 95.39, "gamma": 97.08}, "sites": [["Ag", "2i", 0.1264, 0.2481, 0.0476], ["Te", "2i", 0.1461, 0.424, 0.6968], ["Te", "2i", 0.3837, 0.9634, 0.6948], ["F", "2i", 0.0491, 0.4078, 0.3356], ["F", "2i", 0.1405, 0.5647, 0.1701], ["F", "2i", 0.1617, 0.9642, 0.8689], ["F", "2i", 0.2013, 0.7304, 0.4512], ["F", "2i", 0.2235, 0.2529, 0.7801], ["F", "2i", 0.2763, 0.0513, 0.4203], ["F", "2i", 0.3401, 0.8876, 0.1414], ["F", "2i", 0.3603, 0.5907, 0.8884], ["F", "2i", 0.478, 0.2049, 0.2636]], "relaxed_in": "r²SCAN", "starting_structure": "a guess, made by putting other elements into another crystal's structure, and relaxing or resizing it with learned potentials"}, "ground_state": {"method": "r²SCAN", "program": "dft", "energy_above_hull_meV_per_atom": 0, "magnetic_order": "none"}, "notes_on_the_results": {"notes": ["Holes, whose edge lies at the zone-boundary point k = (0, 0, 0.5): 43.1 mₑ at 12° from [110], 150 at 8° from [1−1−1] and 200 at 13° from [101], with a harmonic mean of 86. Within the layers the mass runs from 43.2 mₑ at 11° from [110] to 170 at 25° from [1−10], with a harmonic mean of 69, or 46.4 with the heavier counted as 50. Their density-of-states mass, with all bands and valleys, is 30.5 mₑ. At the edge's own wavevector, the next band lies 0.09 eV lower. Among the states within 0.1 eV of the edge, that vertical distance falls to zero.", "HSE06 puts the valence top at zone-boundary point k = (0.5, −0.5, 0), so the holes' masses may differ from these."], "on_the_method": {"known_error": "We have no test on bands as narrow as its electrons' and holes', whose masses depend strongly on the functional, and whose real carriers often hop as small polarons."}}, "run_times": {"this_property": ["r²SCAN single point with band energies, 6 runs (24 atoms, 36 k-points): from 6 s (bands at 1 k-point) to 33 s (bands at 304 k-points) on 16 vCPUs (AMD EPYC), summing to 2.4 min.", "BoltzTraP2, band interpolation and Boltzmann transport (24 atoms, 13 bands, 611 irreducible k-points): 9 s on 4 vCPUs (AMD EPYC).", "Together these used 39 vCPU-minutes."]}}